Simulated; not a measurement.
{"formula": "CsLa2Ag3S5", "space_group": "Cmcm", "property": "effective masses", "method": {"name": "r²SCAN+rVV10 without spin–orbit coupling or phonons, as the bare bands' conductivity masses, averaged over each edge's carriers at 300 K", "program": "The DFT code and BoltzTraP2 26.3.1", "known_error": "In our tests against HSE06 with spin–orbit coupling, r²SCAN's mean masses were 8% off for the electrons of 12 semiconductors and 13% off for the holes of nine, which were mostly too light."}, "notes": ["A carrier's mass is the harmonic mean over directions.", "The distance to the next band is the least at one k-point, among the states within 0.1 eV of the edge.", "The remaining notes are on the crystal's structure and ground state.", "r²SCAN+rVV10 puts Cu's and Ag's filled d levels too high, so such a compound's gap is typically 0.6 to 1.1 eV too narrow, and can close."], "values": {"electron_mass_mₑ": 0.34, "electron_masses_by_direction_mₑ": {"along b": 0.31, "along a": 0.35, "along c": 0.36}, "electron_density_of_states_mass_mₑ": 0.33, "effective_density_of_conduction_states_at_300_K_per_cm3": 4.8e+18, "conduction_bottom_at": "Γ", "distance_to_the_next_conduction_band_eV": 0.51, "hole_mass_mₑ": 1.5, "hole_masses_by_direction_mₑ": {"along a": 1.1, "along c": 1.4, "along b": 3.0}, "hole_density_of_states_mass_mₑ": 2.3, "effective_density_of_valence_states_at_300_K_per_cm3": 8.8e+19, "valence_top_at": "Γ", "distance_to_the_next_valence_band_eV": 0.0}, "structure": {"cell": {"a": 4.275, "b": 14.834, "c": 17.516}, "sites": [["Cs", "4c", 0, 0.0678, 0.25], ["Ag", "4c", 0, 0.3488, 0.25], ["Ag", "8f", 0, 0.417, 0.5429], ["La", "8f", 0, 0.1904, 0.5954], ["S", "4c", 0, 0.7552, 0.25], ["S", "8f", 0, 0.1757, 0.0687], ["S", "8f", 0, 0.4354, 0.1174]], "relaxed_in": "r²SCAN+rVV10", "starting_structure": "a guess, made by putting other elements into another crystal's structure, and relaxing or resizing it with learned potentials"}, "ground_state": {"method": "r²SCAN+rVV10", "program": "dft", "energy_above_hull_meV_per_atom": 0, "magnetic_order": "none"}, "run_times": {"this_property": ["r²SCAN+rVV10 single point with band energies, 6 runs (22 atoms, 20 k-points): from 23 s (bands at 32 k-points) to 2.3 min (bands at 222 k-points) on 16 vCPUs (Intel Xeon), summing to 7.7 min.", "BoltzTraP2, band interpolation and Boltzmann transport (22 atoms, 12 bands, 391 irreducible k-points): 17 s on 4 vCPUs (Intel Xeon).", "Together these used 2.1 vCPU-hours."]}}